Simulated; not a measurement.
{"series": "Thermal ALD from MoH2Cp2 and SiCl4 and then H2", "what_changes": "the film or its face", "about": "These values are gathered from the members' own records, and the series may have further members that aren't given here. A pair of members is compared in the methods that have both. The methods disagree on it if two put it in opposite orders, each by more than any stated margin, and it's otherwise too close to tell if one is within that margin. Signs are counted likewise. A percentage is null where the mean size is within the margin. Agreement between methods doesn't show that they're right.", "quantities": [{"quantity": "the lowest temperature at which the precursor by itself goes on depositing its metal, or a carbide, nitride, oxide or phosphide of it, in K", "methods_and_checks": ["Our own mean-field simulations of thermal ALD on one face of the film, every 25 °C from 50 to 650 °C, with rate constants from plane-wave DFT: rev-vdW-DF2's structures and vibrations, and each functional's single points. Doses are 10 Pa of the precursor for 2 s and 100 Pa of each co-reactant for 10 s. optB88-vdW is close kin to rev-vdW-DF2, and RPBE has no dispersion, which can give a molecule a false barrier to landing. The model has only the film's own surface and buries free carbon only where a quantity says so, so it can miss the decomposition that ends a real window. It assumes that by-products never return, so that an uphill cycle can run, that a dose of Si or B limits itself, and that just one layer of a compound film can react in a cycle, and mixes freely. It also assumes that H and a co-reactant's own species don't crowd the precursor's, though in DFT's layers they do. Many windows rest on that, so a note gives rev-vdW-DF2's value with shared crowding where it differs. Each cycle has its own list of steps, whose choice can change a carbon-bearing precursor's growth hundreds of times, and decide whether there is any. A full layer can jam, since a step's products need their whole size in it, which can give a false lack of growth. Growth can be very sensitive to those sizes: making one residue 7% smaller cut one cycle's a hundredfold, and giving fragments that differ only in H their own sizes, in place of one, moved some onsets by over 200 K, in several functionals alike. Growth counts as the film's where it's near its composition, the precursor doesn't go on depositing with its residues, and no one foreign solid stays favoured, with over one atom a nm² of its foreign elements on the face, through all the doses (in unlimited growth, the precursor's) of the last cycle, or of most of the last ones where they swing. One usually is after some dose, so a real film may be impure. Growth doesn't count as self-limited where a longer dose of the precursor, or of a co-reactant with Al or Zn, was found to raise the deposit steeply, to several layers. All four functionals put every checked deposition from a halide, a carbonyl or RuO4 too far uphill, by about half of its enthalpy's mean size, so a lack of growth, or etching, may be false even where they agree. This model missed our pass mark against published processes (70% of each outcome right, and temperatures within 50 K, better than guessing their median and 75% in order). So did an earlier version, whose cases guided its changes. It ran at its own doses, on flat faces, and is fitted to no case, but wasn't built blind to any. Growth counted, self-limited or not, at any temperature that the paper tried, unless one foreign solid stayed favoured. The figures are rev-vdW-DF2's. Its new cases are too few for a pass. Of 6 processes that grew the metal, it grew it in 3, but all of those are just old cases with one more dose. In 6 that grew an oxide or a nitride, it grew no metal, but nothing else either. For 7 precursors, its temperatures of decomposition were a mean 219 K from the published ones (42% of the absolute temperature; +162 K with its sign), or 120 K (23%; +40 K) if their carbon can become graphite, against 85 K for guessing their median. Many of the published ones are only upper bounds, and one is disputed. On the old cases, which are no test of the changes, it grew the metal in 19 of the 24 that did (RPBE in 4, and rev-vdW-DF2 in 2 if every adsorbate crowds every other), and wrongly in 3 of the 11 that didn't. It was off by 78 K (16%; +58 K) in 18 lowest reported temperatures of growth, against 47 K for guessing, and by 267 K (50%; +255 K) in 8 of decomposition, or 126 K (24%; +37 K) with graphite, against 86 K. Temperatures outside 50 to 650 °C count as those ends, and without graphite 9 of the 15 precursors didn't decompose below 650 °C. Most of the processes that grew the metal burn the ligands of Ru, Rh or Ir, and none confirms the model's growth from a chloride, or of a silicide or an aluminide. The model also missed our pass mark on published processes for Co, Cu, Ni, Pt, W and four nitrides, with no silicide or aluminide among them. They were listed beforehand, but the model was then changed after runs on closely related cycles, and a few weren't calculated. In rev-vdW-DF2 it grew the metal in 13 of 15 that did (7 if every adsorbate crowds every other, and 4 in RPBE), though two of those were only a Cu precursor's own decomposition. The count stayed at 13 until more of nitrogen's steps were added, which made it 14, but that came after these results had been seen, so the gain is no test. It grew the metal in just 2 of 12 more that had been set aside as poorer tests. It grew a conducting nitride in 2 of 10 that did, and only from 450 °C. Of 28 that gave an oxide, another nitride or nothing, it wrongly grew the conductor in 11 (4 with that crowding), and nothing in 14. With O₂ or O₃ as the only co-reactant, all 12 processes of Co, Cu, Ni and W really gave oxides, but it gave the metal in 7. It was off by a mean 122 K (23% of the absolute temperature; +89 K with its sign) in 11 lowest reported temperatures of growth, most of all on the nitrides, against 79 K for guessing their median. In 11 temperatures of decomposition, many only bounds and none on Cu or Ni, it was off by 264 K (51%; +264 K), or 135 K (26%; +84 K) with graphite, against 66 K. Those figures count as 650 °C the 2 that didn't grow below that, and the 7 that didn't decompose (1 with graphite)."], "members": [{"member": "Mo₃Si(110)", "note": "No temperature can be given in rev-vdW-DF2, r²SCAN+rVV10 and RPBE. With shared crowding, 773 K. Any metal from the precursor by itself grows at this compound face's rates, though it would soon cover the face, so such growth may be false. The precursor's carbon has no sink in the model's main runs, so any that stays shuts the face, and limits the growth by assumption. A lack of deposition by the precursor alone, or a window's upper end, is therefore no sign that it's stable. In the other limit, if its carbon can also become graphite with no barrier, which may be too easy, the precursor alone first goes on depositing at 500 °C in rev-vdW-DF2. Only bare C atoms and chains become graphite, so any other fragments can jam the face, and delay that by over 100 K.", "optB88-vdW": 873.0}, {"member": "Mo₅Si₃(110)", "note": "No temperature can be given in rev-vdW-DF2, r²SCAN+rVV10, optB88-vdW and RPBE. The precursor's carbon has no sink in the model's main runs, so any that stays shuts the face, and limits the growth by assumption. A lack of deposition by the precursor alone, or a window's upper end, is therefore no sign that it's stable. In the other limit, if its carbon can also become graphite with no barrier, which may be too easy, the precursor alone first goes on depositing at 625 °C in rev-vdW-DF2. Only bare C atoms and chains become graphite, so any other fragments can jam the face, and delay that by over 100 K."}, {"member": "hexagonal MoSi₂(10-11)", "note": "No temperature can be given in r²SCAN+rVV10 and RPBE. With shared crowding, 748 K. Any metal from the precursor by itself grows at this compound face's rates, though it would soon cover the face, so such growth may be false. The precursor's carbon has no sink in the model's main runs, so any that stays shuts the face, and limits the growth by assumption. A lack of deposition by the precursor alone, or a window's upper end, is therefore no sign that it's stable. In the other limit, if its carbon can also become graphite with no barrier, which may be too easy, the precursor alone first goes on depositing at 450 °C in rev-vdW-DF2. Only bare C atoms and chains become graphite, so any other fragments can jam the face, and delay that by over 100 K."}, {"member": "tetragonal MoSi₂(110)", "note": "No temperature can be given in rev-vdW-DF2, r²SCAN+rVV10, optB88-vdW and RPBE. As the precursor lands, a ligand already lets go of much of its hold on the metal, so its binding includes that, and its first barriers aren't those of the whole molecule. Whether a search finds such a form is partly chance, and can make similar precursors' binding differ by over 2 eV. The precursor's carbon has no sink in the model's main runs, so any that stays shuts the face, and limits the growth by assumption. A lack of deposition by the precursor alone, or a window's upper end, is therefore no sign that it's stable. In the other limit, if its carbon can also become graphite with no barrier, which may be too easy, the precursor alone first goes on depositing at 575 °C in rev-vdW-DF2. Only bare C atoms and chains become graphite, so any other fragments can jam the face, and delay that by over 100 K."}, {"member": "tetragonal MoSi₂(112)", "note": "No temperature can be given in rev-vdW-DF2, r²SCAN+rVV10 and RPBE. Any metal from the precursor by itself grows at this compound face's rates, though it would soon cover the face, so such growth may be false. The precursor's carbon has no sink in the model's main runs, so any that stays shuts the face, and limits the growth by assumption. A lack of deposition by the precursor alone, or a window's upper end, is therefore no sign that it's stable. In the other limit, if its carbon can also become graphite with no barrier, which may be too easy, the precursor alone still stops up to 650 °C in rev-vdW-DF2. Other residues, or fragments that don't reach bare C, can still shut the face, so that is no sign of stability either.", "optB88-vdW": 898.0}]}, {"quantity": "the lowest temperature at which one dose of the precursor by itself leaves a C atom a nm² in broken ligands, in K", "methods_and_checks": ["Our own mean-field simulations of thermal ALD on one face of the film, every 25 °C from 50 to 650 °C, with rate constants from plane-wave DFT: rev-vdW-DF2's structures and vibrations, and each functional's single points. Doses are 10 Pa of the precursor for 2 s and 100 Pa of each co-reactant for 10 s. optB88-vdW is close kin to rev-vdW-DF2, and RPBE has no dispersion, which can give a molecule a false barrier to landing. The model has only the film's own surface and buries free carbon only where a quantity says so, so it can miss the decomposition that ends a real window. It assumes that by-products never return, so that an uphill cycle can run, that a dose of Si or B limits itself, and that just one layer of a compound film can react in a cycle, and mixes freely. It also assumes that H and a co-reactant's own species don't crowd the precursor's, though in DFT's layers they do. Many windows rest on that, so a note gives rev-vdW-DF2's value with shared crowding where it differs. Each cycle has its own list of steps, whose choice can change a carbon-bearing precursor's growth hundreds of times, and decide whether there is any. A full layer can jam, since a step's products need their whole size in it, which can give a false lack of growth. Growth can be very sensitive to those sizes: making one residue 7% smaller cut one cycle's a hundredfold, and giving fragments that differ only in H their own sizes, in place of one, moved some onsets by over 200 K, in several functionals alike. Growth counts as the film's where it's near its composition, the precursor doesn't go on depositing with its residues, and no one foreign solid stays favoured, with over one atom a nm² of its foreign elements on the face, through all the doses (in unlimited growth, the precursor's) of the last cycle, or of most of the last ones where they swing. One usually is after some dose, so a real film may be impure. Growth doesn't count as self-limited where a longer dose of the precursor, or of a co-reactant with Al or Zn, was found to raise the deposit steeply, to several layers. All four functionals put every checked deposition from a halide, a carbonyl or RuO4 too far uphill, by about half of its enthalpy's mean size, so a lack of growth, or etching, may be false even where they agree. This model missed our pass mark against published processes (70% of each outcome right, and temperatures within 50 K, better than guessing their median and 75% in order). So did an earlier version, whose cases guided its changes. It ran at its own doses, on flat faces, and is fitted to no case, but wasn't built blind to any. Growth counted, self-limited or not, at any temperature that the paper tried, unless one foreign solid stayed favoured. The figures are rev-vdW-DF2's. Its new cases are too few for a pass. Of 6 processes that grew the metal, it grew it in 3, but all of those are just old cases with one more dose. In 6 that grew an oxide or a nitride, it grew no metal, but nothing else either. For 7 precursors, its temperatures of decomposition were a mean 219 K from the published ones (42% of the absolute temperature; +162 K with its sign), or 120 K (23%; +40 K) if their carbon can become graphite, against 85 K for guessing their median. Many of the published ones are only upper bounds, and one is disputed. On the old cases, which are no test of the changes, it grew the metal in 19 of the 24 that did (RPBE in 4, and rev-vdW-DF2 in 2 if every adsorbate crowds every other), and wrongly in 3 of the 11 that didn't. It was off by 78 K (16%; +58 K) in 18 lowest reported temperatures of growth, against 47 K for guessing, and by 267 K (50%; +255 K) in 8 of decomposition, or 126 K (24%; +37 K) with graphite, against 86 K. Temperatures outside 50 to 650 °C count as those ends, and without graphite 9 of the 15 precursors didn't decompose below 650 °C. Most of the processes that grew the metal burn the ligands of Ru, Rh or Ir, and none confirms the model's growth from a chloride, or of a silicide or an aluminide. The model also missed our pass mark on published processes for Co, Cu, Ni, Pt, W and four nitrides, with no silicide or aluminide among them. They were listed beforehand, but the model was then changed after runs on closely related cycles, and a few weren't calculated. In rev-vdW-DF2 it grew the metal in 13 of 15 that did (7 if every adsorbate crowds every other, and 4 in RPBE), though two of those were only a Cu precursor's own decomposition. The count stayed at 13 until more of nitrogen's steps were added, which made it 14, but that came after these results had been seen, so the gain is no test. It grew the metal in just 2 of 12 more that had been set aside as poorer tests. It grew a conducting nitride in 2 of 10 that did, and only from 450 °C. Of 28 that gave an oxide, another nitride or nothing, it wrongly grew the conductor in 11 (4 with that crowding), and nothing in 14. With O₂ or O₃ as the only co-reactant, all 12 processes of Co, Cu, Ni and W really gave oxides, but it gave the metal in 7. It was off by a mean 122 K (23% of the absolute temperature; +89 K with its sign) in 11 lowest reported temperatures of growth, most of all on the nitrides, against 79 K for guessing their median. In 11 temperatures of decomposition, many only bounds and none on Cu or Ni, it was off by 264 K (51%; +264 K), or 135 K (26%; +84 K) with graphite, against 66 K. Those figures count as 650 °C the 2 that didn't grow below that, and the 7 that didn't decompose (1 with graphite)."], "members": [{"member": "Mo₃Si(110)", "note": "Perhaps lower in rev-vdW-DF2, r²SCAN+rVV10 and optB88-vdW. Any metal from the precursor by itself grows at this compound face's rates, though it would soon cover the face, so such growth may be false. The precursor's carbon has no sink in the model's main runs, so any that stays shuts the face, and limits the growth by assumption. A lack of deposition by the precursor alone, or a window's upper end, is therefore no sign that it's stable. In the other limit, if its carbon can also become graphite with no barrier, which may be too easy, the precursor alone first goes on depositing at 500 °C in rev-vdW-DF2. Only bare C atoms and chains become graphite, so any other fragments can jam the face, and delay that by over 100 K.", "rev-vdW-DF2": 323.0, "r²SCAN+rVV10": 323.0, "optB88-vdW": 323.0, "RPBE": 923.0}, {"member": "Mo₅Si₃(110)", "note": "Perhaps lower in rev-vdW-DF2, r²SCAN+rVV10 and optB88-vdW. The precursor's carbon has no sink in the model's main runs, so any that stays shuts the face, and limits the growth by assumption. A lack of deposition by the precursor alone, or a window's upper end, is therefore no sign that it's stable. In the other limit, if its carbon can also become graphite with no barrier, which may be too easy, the precursor alone first goes on depositing at 625 °C in rev-vdW-DF2. Only bare C atoms and chains become graphite, so any other fragments can jam the face, and delay that by over 100 K.", "rev-vdW-DF2": 323.0, "r²SCAN+rVV10": 323.0, "optB88-vdW": 323.0, "RPBE": 773.0}, {"member": "hexagonal MoSi₂(10-11)", "note": "None up to 923 K in RPBE. Perhaps lower in rev-vdW-DF2, r²SCAN+rVV10 and optB88-vdW. With shared crowding, 448 K. Any metal from the precursor by itself grows at this compound face's rates, though it would soon cover the face, so such growth may be false. The precursor's carbon has no sink in the model's main runs, so any that stays shuts the face, and limits the growth by assumption. A lack of deposition by the precursor alone, or a window's upper end, is therefore no sign that it's stable. In the other limit, if its carbon can also become graphite with no barrier, which may be too easy, the precursor alone first goes on depositing at 450 °C in rev-vdW-DF2. Only bare C atoms and chains become graphite, so any other fragments can jam the face, and delay that by over 100 K.", "rev-vdW-DF2": 323.0, "r²SCAN+rVV10": 323.0, "optB88-vdW": 323.0}, {"member": "tetragonal MoSi₂(110)", "note": "Perhaps lower in rev-vdW-DF2, r²SCAN+rVV10, optB88-vdW and RPBE. As the precursor lands, a ligand already lets go of much of its hold on the metal, so its binding includes that, and its first barriers aren't those of the whole molecule. Whether a search finds such a form is partly chance, and can make similar precursors' binding differ by over 2 eV. The precursor's carbon has no sink in the model's main runs, so any that stays shuts the face, and limits the growth by assumption. A lack of deposition by the precursor alone, or a window's upper end, is therefore no sign that it's stable. In the other limit, if its carbon can also become graphite with no barrier, which may be too easy, the precursor alone first goes on depositing at 575 °C in rev-vdW-DF2. Only bare C atoms and chains become graphite, so any other fragments can jam the face, and delay that by over 100 K.", "rev-vdW-DF2": 323.0, "r²SCAN+rVV10": 323.0, "optB88-vdW": 323.0, "RPBE": 323.0}, {"member": "tetragonal MoSi₂(112)", "note": "None up to 923 K in RPBE. Perhaps lower in rev-vdW-DF2, r²SCAN+rVV10 and optB88-vdW. With shared crowding, 673 K. Any metal from the precursor by itself grows at this compound face's rates, though it would soon cover the face, so such growth may be false. The precursor's carbon has no sink in the model's main runs, so any that stays shuts the face, and limits the growth by assumption. A lack of deposition by the precursor alone, or a window's upper end, is therefore no sign that it's stable. In the other limit, if its carbon can also become graphite with no barrier, which may be too easy, the precursor alone still stops up to 650 °C in rev-vdW-DF2. Other residues, or fragments that don't reach bare C, can still shut the face, so that is no sign of stability either.", "rev-vdW-DF2": 323.0, "r²SCAN+rVV10": 323.0, "optB88-vdW": 323.0}], "agreement": {"margin": 25.0, "all methods but RPBE": {"on_each_member's_sign": {"agree": 5, "disagree": 0}, "on_each_pair's_order": {"agree": 0, "disagree": 0, "too_close_to_tell": 10}}, "all methods": {"on_each_member's_sign": {"agree": 5, "disagree": 0}, "on_each_pair's_order": {"agree": 0, "disagree": 0, "too_close_to_tell": 10}}, "r²SCAN+rVV10 against rev-vdW-DF2": {"on_each_member's_sign": {"agree": 5, "disagree": 0}, "on_each_pair's_order": {"agree": 0, "disagree": 0, "too_close_to_tell": 10}, "mean_difference": 0.0, "mean_absolute_difference_as_percent_of_the_mean_size": 0.0, "mean_absolute_difference_in_changes_between_members_as_percent_of_their_mean_size": null}, "optB88-vdW against rev-vdW-DF2": {"on_each_member's_sign": {"agree": 5, "disagree": 0}, "on_each_pair's_order": {"agree": 0, "disagree": 0, "too_close_to_tell": 10}, "mean_difference": 0.0, "mean_absolute_difference_as_percent_of_the_mean_size": 0.0, "mean_absolute_difference_in_changes_between_members_as_percent_of_their_mean_size": null}, "RPBE against rev-vdW-DF2": {"on_each_member's_sign": {"agree": 3, "disagree": 0}, "on_each_pair's_order": {"agree": 0, "disagree": 0, "too_close_to_tell": 3}, "mean_difference": 350.0, "mean_absolute_difference_as_percent_of_the_mean_size": 108.4, "mean_absolute_difference_in_changes_between_members_as_percent_of_their_mean_size": null}}}, {"quantity": "the lowest temperature at which the precursor by itself goes on depositing if its carbon can also become graphite with no barrier, in K", "methods_and_checks": ["Our own mean-field simulations of thermal ALD on one face of the film, every 25 °C from 50 to 650 °C, with rate constants from plane-wave DFT: rev-vdW-DF2's structures and vibrations, and each functional's single points. Doses are 10 Pa of the precursor for 2 s and 100 Pa of each co-reactant for 10 s. optB88-vdW is close kin to rev-vdW-DF2, and RPBE has no dispersion, which can give a molecule a false barrier to landing. The model has only the film's own surface and buries free carbon only where a quantity says so, so it can miss the decomposition that ends a real window. It assumes that by-products never return, so that an uphill cycle can run, that a dose of Si or B limits itself, and that just one layer of a compound film can react in a cycle, and mixes freely. It also assumes that H and a co-reactant's own species don't crowd the precursor's, though in DFT's layers they do. Many windows rest on that, so a note gives rev-vdW-DF2's value with shared crowding where it differs. Each cycle has its own list of steps, whose choice can change a carbon-bearing precursor's growth hundreds of times, and decide whether there is any. A full layer can jam, since a step's products need their whole size in it, which can give a false lack of growth. Growth can be very sensitive to those sizes: making one residue 7% smaller cut one cycle's a hundredfold, and giving fragments that differ only in H their own sizes, in place of one, moved some onsets by over 200 K, in several functionals alike. Growth counts as the film's where it's near its composition, the precursor doesn't go on depositing with its residues, and no one foreign solid stays favoured, with over one atom a nm² of its foreign elements on the face, through all the doses (in unlimited growth, the precursor's) of the last cycle, or of most of the last ones where they swing. One usually is after some dose, so a real film may be impure. Growth doesn't count as self-limited where a longer dose of the precursor, or of a co-reactant with Al or Zn, was found to raise the deposit steeply, to several layers. All four functionals put every checked deposition from a halide, a carbonyl or RuO4 too far uphill, by about half of its enthalpy's mean size, so a lack of growth, or etching, may be false even where they agree. This model missed our pass mark against published processes (70% of each outcome right, and temperatures within 50 K, better than guessing their median and 75% in order). So did an earlier version, whose cases guided its changes. It ran at its own doses, on flat faces, and is fitted to no case, but wasn't built blind to any. Growth counted, self-limited or not, at any temperature that the paper tried, unless one foreign solid stayed favoured. The figures are rev-vdW-DF2's. Its new cases are too few for a pass. Of 6 processes that grew the metal, it grew it in 3, but all of those are just old cases with one more dose. In 6 that grew an oxide or a nitride, it grew no metal, but nothing else either. For 7 precursors, its temperatures of decomposition were a mean 219 K from the published ones (42% of the absolute temperature; +162 K with its sign), or 120 K (23%; +40 K) if their carbon can become graphite, against 85 K for guessing their median. Many of the published ones are only upper bounds, and one is disputed. On the old cases, which are no test of the changes, it grew the metal in 19 of the 24 that did (RPBE in 4, and rev-vdW-DF2 in 2 if every adsorbate crowds every other), and wrongly in 3 of the 11 that didn't. It was off by 78 K (16%; +58 K) in 18 lowest reported temperatures of growth, against 47 K for guessing, and by 267 K (50%; +255 K) in 8 of decomposition, or 126 K (24%; +37 K) with graphite, against 86 K. Temperatures outside 50 to 650 °C count as those ends, and without graphite 9 of the 15 precursors didn't decompose below 650 °C. Most of the processes that grew the metal burn the ligands of Ru, Rh or Ir, and none confirms the model's growth from a chloride, or of a silicide or an aluminide. The model also missed our pass mark on published processes for Co, Cu, Ni, Pt, W and four nitrides, with no silicide or aluminide among them. They were listed beforehand, but the model was then changed after runs on closely related cycles, and a few weren't calculated. In rev-vdW-DF2 it grew the metal in 13 of 15 that did (7 if every adsorbate crowds every other, and 4 in RPBE), though two of those were only a Cu precursor's own decomposition. The count stayed at 13 until more of nitrogen's steps were added, which made it 14, but that came after these results had been seen, so the gain is no test. It grew the metal in just 2 of 12 more that had been set aside as poorer tests. It grew a conducting nitride in 2 of 10 that did, and only from 450 °C. Of 28 that gave an oxide, another nitride or nothing, it wrongly grew the conductor in 11 (4 with that crowding), and nothing in 14. With O₂ or O₃ as the only co-reactant, all 12 processes of Co, Cu, Ni and W really gave oxides, but it gave the metal in 7. It was off by a mean 122 K (23% of the absolute temperature; +89 K with its sign) in 11 lowest reported temperatures of growth, most of all on the nitrides, against 79 K for guessing their median. In 11 temperatures of decomposition, many only bounds and none on Cu or Ni, it was off by 264 K (51%; +264 K), or 135 K (26%; +84 K) with graphite, against 66 K. Those figures count as 650 °C the 2 that didn't grow below that, and the 7 that didn't decompose (1 with graphite)."], "members": [{"member": "Mo₃Si(110)", "note": "Any metal from the precursor by itself grows at this compound face's rates, though it would soon cover the face, so such growth may be false. The precursor's carbon has no sink in the model's main runs, so any that stays shuts the face, and limits the growth by assumption. A lack of deposition by the precursor alone, or a window's upper end, is therefore no sign that it's stable. In the other limit, if its carbon can also become graphite with no barrier, which may be too easy, the precursor alone first goes on depositing at 500 °C in rev-vdW-DF2. Only bare C atoms and chains become graphite, so any other fragments can jam the face, and delay that by over 100 K.", "rev-vdW-DF2": 773.0, "r²SCAN+rVV10": 848.0, "optB88-vdW": 748.0, "RPBE": 923.0}, {"member": "Mo₅Si₃(110)", "note": "No temperature can be given in r²SCAN+rVV10 and RPBE. The precursor's carbon has no sink in the model's main runs, so any that stays shuts the face, and limits the growth by assumption. A lack of deposition by the precursor alone, or a window's upper end, is therefore no sign that it's stable. In the other limit, if its carbon can also become graphite with no barrier, which may be too easy, the precursor alone first goes on depositing at 625 °C in rev-vdW-DF2. Only bare C atoms and chains become graphite, so any other fragments can jam the face, and delay that by over 100 K.", "rev-vdW-DF2": 898.0, "optB88-vdW": 848.0}, {"member": "hexagonal MoSi₂(10-11)", "note": "No temperature can be given in RPBE. Any metal from the precursor by itself grows at this compound face's rates, though it would soon cover the face, so such growth may be false. The precursor's carbon has no sink in the model's main runs, so any that stays shuts the face, and limits the growth by assumption. A lack of deposition by the precursor alone, or a window's upper end, is therefore no sign that it's stable. In the other limit, if its carbon can also become graphite with no barrier, which may be too easy, the precursor alone first goes on depositing at 450 °C in rev-vdW-DF2. Only bare C atoms and chains become graphite, so any other fragments can jam the face, and delay that by over 100 K.", "rev-vdW-DF2": 723.0, "optB88-vdW": 698.0}, {"member": "tetragonal MoSi₂(110)", "note": "No temperature can be given in r²SCAN+rVV10. As the precursor lands, a ligand already lets go of much of its hold on the metal, so its binding includes that, and its first barriers aren't those of the whole molecule. Whether a search finds such a form is partly chance, and can make similar precursors' binding differ by over 2 eV. The precursor's carbon has no sink in the model's main runs, so any that stays shuts the face, and limits the growth by assumption. A lack of deposition by the precursor alone, or a window's upper end, is therefore no sign that it's stable. In the other limit, if its carbon can also become graphite with no barrier, which may be too easy, the precursor alone first goes on depositing at 575 °C in rev-vdW-DF2. Only bare C atoms and chains become graphite, so any other fragments can jam the face, and delay that by over 100 K.", "rev-vdW-DF2": 848.0, "optB88-vdW": 873.0}, {"member": "tetragonal MoSi₂(112)", "note": "No temperature can be given in rev-vdW-DF2, r²SCAN+rVV10, optB88-vdW and RPBE. Any metal from the precursor by itself grows at this compound face's rates, though it would soon cover the face, so such growth may be false. The precursor's carbon has no sink in the model's main runs, so any that stays shuts the face, and limits the growth by assumption. A lack of deposition by the precursor alone, or a window's upper end, is therefore no sign that it's stable. In the other limit, if its carbon can also become graphite with no barrier, which may be too easy, the precursor alone still stops up to 650 °C in rev-vdW-DF2. Other residues, or fragments that don't reach bare C, can still shut the face, so that is no sign of stability either."}]}, {"quantity": "the width of the film's window of self-limited growth up to 400 °C, in K (25 for each temperature in it)", "methods_and_checks": ["Our own mean-field simulations of thermal ALD on one face of the film, every 25 °C from 50 to 650 °C, with rate constants from plane-wave DFT: rev-vdW-DF2's structures and vibrations, and each functional's single points. Doses are 10 Pa of the precursor for 2 s and 100 Pa of each co-reactant for 10 s. optB88-vdW is close kin to rev-vdW-DF2, and RPBE has no dispersion, which can give a molecule a false barrier to landing. The model has only the film's own surface and buries free carbon only where a quantity says so, so it can miss the decomposition that ends a real window. It assumes that by-products never return, so that an uphill cycle can run, that a dose of Si or B limits itself, and that just one layer of a compound film can react in a cycle, and mixes freely. It also assumes that H and a co-reactant's own species don't crowd the precursor's, though in DFT's layers they do. Many windows rest on that, so a note gives rev-vdW-DF2's value with shared crowding where it differs. Each cycle has its own list of steps, whose choice can change a carbon-bearing precursor's growth hundreds of times, and decide whether there is any. A full layer can jam, since a step's products need their whole size in it, which can give a false lack of growth. Growth can be very sensitive to those sizes: making one residue 7% smaller cut one cycle's a hundredfold, and giving fragments that differ only in H their own sizes, in place of one, moved some onsets by over 200 K, in several functionals alike. Growth counts as the film's where it's near its composition, the precursor doesn't go on depositing with its residues, and no one foreign solid stays favoured, with over one atom a nm² of its foreign elements on the face, through all the doses (in unlimited growth, the precursor's) of the last cycle, or of most of the last ones where they swing. One usually is after some dose, so a real film may be impure. Growth doesn't count as self-limited where a longer dose of the precursor, or of a co-reactant with Al or Zn, was found to raise the deposit steeply, to several layers. All four functionals put every checked deposition from a halide, a carbonyl or RuO4 too far uphill, by about half of its enthalpy's mean size, so a lack of growth, or etching, may be false even where they agree. This model missed our pass mark against published processes (70% of each outcome right, and temperatures within 50 K, better than guessing their median and 75% in order). So did an earlier version, whose cases guided its changes. It ran at its own doses, on flat faces, and is fitted to no case, but wasn't built blind to any. Growth counted, self-limited or not, at any temperature that the paper tried, unless one foreign solid stayed favoured. The figures are rev-vdW-DF2's. Its new cases are too few for a pass. Of 6 processes that grew the metal, it grew it in 3, but all of those are just old cases with one more dose. In 6 that grew an oxide or a nitride, it grew no metal, but nothing else either. For 7 precursors, its temperatures of decomposition were a mean 219 K from the published ones (42% of the absolute temperature; +162 K with its sign), or 120 K (23%; +40 K) if their carbon can become graphite, against 85 K for guessing their median. Many of the published ones are only upper bounds, and one is disputed. On the old cases, which are no test of the changes, it grew the metal in 19 of the 24 that did (RPBE in 4, and rev-vdW-DF2 in 2 if every adsorbate crowds every other), and wrongly in 3 of the 11 that didn't. It was off by 78 K (16%; +58 K) in 18 lowest reported temperatures of growth, against 47 K for guessing, and by 267 K (50%; +255 K) in 8 of decomposition, or 126 K (24%; +37 K) with graphite, against 86 K. Temperatures outside 50 to 650 °C count as those ends, and without graphite 9 of the 15 precursors didn't decompose below 650 °C. Most of the processes that grew the metal burn the ligands of Ru, Rh or Ir, and none confirms the model's growth from a chloride, or of a silicide or an aluminide. The model also missed our pass mark on published processes for Co, Cu, Ni, Pt, W and four nitrides, with no silicide or aluminide among them. They were listed beforehand, but the model was then changed after runs on closely related cycles, and a few weren't calculated. In rev-vdW-DF2 it grew the metal in 13 of 15 that did (7 if every adsorbate crowds every other, and 4 in RPBE), though two of those were only a Cu precursor's own decomposition. The count stayed at 13 until more of nitrogen's steps were added, which made it 14, but that came after these results had been seen, so the gain is no test. It grew the metal in just 2 of 12 more that had been set aside as poorer tests. It grew a conducting nitride in 2 of 10 that did, and only from 450 °C. Of 28 that gave an oxide, another nitride or nothing, it wrongly grew the conductor in 11 (4 with that crowding), and nothing in 14. With O₂ or O₃ as the only co-reactant, all 12 processes of Co, Cu, Ni and W really gave oxides, but it gave the metal in 7. It was off by a mean 122 K (23% of the absolute temperature; +89 K with its sign) in 11 lowest reported temperatures of growth, most of all on the nitrides, against 79 K for guessing their median. In 11 temperatures of decomposition, many only bounds and none on Cu or Ni, it was off by 264 K (51%; +264 K), or 135 K (26%; +84 K) with graphite, against 66 K. Those figures count as 650 °C the 2 that didn't grow below that, and the 7 that didn't decompose (1 with graphite)."], "members": [{"member": "Mo₃Si(110)", "note": "Any metal from the precursor by itself grows at this compound face's rates, though it would soon cover the face, so such growth may be false. The precursor's carbon has no sink in the model's main runs, so any that stays shuts the face, and limits the growth by assumption. A lack of deposition by the precursor alone, or a window's upper end, is therefore no sign that it's stable. In the other limit, if its carbon can also become graphite with no barrier, which may be too easy, the precursor alone first goes on depositing at 500 °C in rev-vdW-DF2. Only bare C atoms and chains become graphite, so any other fragments can jam the face, and delay that by over 100 K. ", "rev-vdW-DF2": 0.0, "r²SCAN+rVV10": 0.0, "optB88-vdW": 0.0, "RPBE": 0.0}, {"member": "Mo₅Si₃(110)", "note": "The precursor's carbon has no sink in the model's main runs, so any that stays shuts the face, and limits the growth by assumption. A lack of deposition by the precursor alone, or a window's upper end, is therefore no sign that it's stable. In the other limit, if its carbon can also become graphite with no barrier, which may be too easy, the precursor alone first goes on depositing at 625 °C in rev-vdW-DF2. Only bare C atoms and chains become graphite, so any other fragments can jam the face, and delay that by over 100 K. ", "rev-vdW-DF2": 0.0, "r²SCAN+rVV10": 0.0, "optB88-vdW": 0.0, "RPBE": 0.0}, {"member": "hexagonal MoSi₂(10-11)", "note": "Any metal from the precursor by itself grows at this compound face's rates, though it would soon cover the face, so such growth may be false. The precursor's carbon has no sink in the model's main runs, so any that stays shuts the face, and limits the growth by assumption. A lack of deposition by the precursor alone, or a window's upper end, is therefore no sign that it's stable. In the other limit, if its carbon can also become graphite with no barrier, which may be too easy, the precursor alone first goes on depositing at 450 °C in rev-vdW-DF2. Only bare C atoms and chains become graphite, so any other fragments can jam the face, and delay that by over 100 K.", "rev-vdW-DF2": 0.0, "r²SCAN+rVV10": 0.0, "optB88-vdW": 0.0, "RPBE": 0.0}, {"member": "tetragonal MoSi₂(110)", "note": "As the precursor lands, a ligand already lets go of much of its hold on the metal, so its binding includes that, and its first barriers aren't those of the whole molecule. Whether a search finds such a form is partly chance, and can make similar precursors' binding differ by over 2 eV. The precursor's carbon has no sink in the model's main runs, so any that stays shuts the face, and limits the growth by assumption. A lack of deposition by the precursor alone, or a window's upper end, is therefore no sign that it's stable. In the other limit, if its carbon can also become graphite with no barrier, which may be too easy, the precursor alone first goes on depositing at 575 °C in rev-vdW-DF2. Only bare C atoms and chains become graphite, so any other fragments can jam the face, and delay that by over 100 K. Up to 400 °C the film is etched as MoCl4 in only some functionals (400 °C in RPBE), so that may be their error.", "rev-vdW-DF2": 0.0, "r²SCAN+rVV10": 0.0, "optB88-vdW": 0.0, "RPBE": 0.0}, {"member": "tetragonal MoSi₂(112)", "note": "Any metal from the precursor by itself grows at this compound face's rates, though it would soon cover the face, so such growth may be false. The precursor's carbon has no sink in the model's main runs, so any that stays shuts the face, and limits the growth by assumption. A lack of deposition by the precursor alone, or a window's upper end, is therefore no sign that it's stable. In the other limit, if its carbon can also become graphite with no barrier, which may be too easy, the precursor alone still stops up to 650 °C in rev-vdW-DF2. Other residues, or fragments that don't reach bare C, can still shut the face, so that is no sign of stability either. Near or below the simulated amounts of Si*, DFT's layers rebuild the face or react, so their saturation is unsure, and a real face may go on reacting.", "rev-vdW-DF2": 0.0, "r²SCAN+rVV10": 0.0, "optB88-vdW": 0.0, "RPBE": 0.0}], "agreement": {"margin": 25.0, "all methods but RPBE": {"on_each_member's_sign": {"agree": 0, "disagree": 0, "too_close_to_tell": 5}, "on_each_pair's_order": {"agree": 0, "disagree": 0, "too_close_to_tell": 10}}, "all methods": {"on_each_member's_sign": {"agree": 0, "disagree": 0, "too_close_to_tell": 5}, "on_each_pair's_order": {"agree": 0, "disagree": 0, "too_close_to_tell": 10}}, "r²SCAN+rVV10 against rev-vdW-DF2": {"on_each_member's_sign": {"agree": 0, "disagree": 0, "too_close_to_tell": 5}, "on_each_pair's_order": {"agree": 0, "disagree": 0, "too_close_to_tell": 10}, "mean_difference": 0.0, "mean_absolute_difference_as_percent_of_the_mean_size": null, "mean_absolute_difference_in_changes_between_members_as_percent_of_their_mean_size": null}, "optB88-vdW against rev-vdW-DF2": {"on_each_member's_sign": {"agree": 0, "disagree": 0, "too_close_to_tell": 5}, "on_each_pair's_order": {"agree": 0, "disagree": 0, "too_close_to_tell": 10}, "mean_difference": 0.0, "mean_absolute_difference_as_percent_of_the_mean_size": null, "mean_absolute_difference_in_changes_between_members_as_percent_of_their_mean_size": null}, "RPBE against rev-vdW-DF2": {"on_each_member's_sign": {"agree": 0, "disagree": 0, "too_close_to_tell": 5}, "on_each_pair's_order": {"agree": 0, "disagree": 0, "too_close_to_tell": 10}, "mean_difference": 0.0, "mean_absolute_difference_as_percent_of_the_mean_size": null, "mean_absolute_difference_in_changes_between_members_as_percent_of_their_mean_size": null}}}]}